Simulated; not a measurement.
{"material": "Cmcm ScSi(010) on P-4m2 HgCdTe₂(100) [zincblende (110)]", "family": "metals on semiconductors and insulators", "design": {"substrate": "HgCdTe2", "film": "ScSi", "fit": 1}, "method": "One abrupt interface between two stoichiometric slabs in vacuum, at 0 K, with the film strained to the substrate. Indices are on the axes of each space group's standard setting. Each crystal was relaxed beforehand in r²SCAN+rVV10 in VASP. The learned potential PET-MAD ranked its faces and endings, and with D3 chose the arrangement, and but for magnetic metals and some other magnets set the film's thinning and inner displacements and each slab's far face, which DFT holds as they are. r²SCAN+rVV10 in our DFT code (PAW, 480 eV, dipole correction) relaxed up to 6 Å on each side of the interface, and the same atoms of each slab alone, for up to three pairs of endings. The values are those of the pair with the highest work of separation less the cost of its two cuts, which is the potential's less what the bare slabs gain in DFT. Band edges are those of the unstrained bulk crystals in HSE06, plus any spin–orbit shift from r²SCAN in VASP, lined up by the atoms' potentials in each slab's middle, and followed to the interface along any field there.", "check_against_measurements": {"summary": "The barriers were compared with published measurements on 249 pairs, whatever face was measured and with a pair's two barriers related by its measured gap, and were 0.45 eV off for electrons and 0.53 for holes (root mean square), with the largest misses on wide gaps. Their differences between two substrates under one metal beat predicting none, though for electrons only narrowly without the gaps of over 5 eV, but those between two metals on one substrate didn't: they were 0.44 eV off against 0.38, though 70% of those measured at 0.2 eV or more had the right sign. The works were compared with those of 62 pairs, mostly from liquid drops on ceramics or glass and then raised by 28% (the median by which the solid metals' calculated surface energies exceed their liquids' measured surface tensions), and were 0.76 J/m² too high on average, most of all on nitrides, SiC and diamond, and their differences were worse than predicting none (1.04 against 0.54 J/m²). The dipole is unchecked. Where two metals' barriers were calculated to differ by 0.65 eV or more, the measured difference was typically a third of that, so a ranking of metals is the calculation's, and may not hold in real contacts. The 25 electron barriers that were calculated at 0.6 eV or less, with 1.5 eV or more for holes, were 0.5 eV too low on average. About a fifth of the library was added after this comparison: most of its magnets, ordered alloys and semimetals, every crystal of over 24 atoms, and those with Pr, Nd or a noble gas. Eleven electron barriers with those metals, seven of them Cr's, were then 0.77 eV off, or 0.43 without Cr on BN, which was 2.2 eV too low. Three more were stopped unfinished.", "properties": {"electron barrier": {"bar": "missed, with an error in a change of substrate of 0.63 eV, against a bar of 0.40 and 1.31 for predicting no change", "least_change_taken_as_resolved": "0.65 eV"}, "hole barrier": {"bar": "missed, with an error in a change of substrate of 0.80 eV, against a bar of 0.40 and 1.71 for predicting no change", "least_change_taken_as_resolved": "0.8 eV"}}, "failed": {"a barrier's change between two metals on one substrate": "an error of 0.44 eV, against a bar of 0.40 and 0.38 for predicting no change", "work of separation": "an error in a change of 1.04 J/m², against a bar of 0.45 and 0.54 for predicting no change"}}, "known_limit": "Against measurements of liquid metals on crystals with a gap, this method's works of separation did worse than predicting no change. They are those of ideal, clean faces, and can be many times the measured ones, above all on diamond, SiC and nitrides.", "warnings": ["Spin–orbit coupling may close or invert HgCdTe₂'s gap, which these edges don't allow for, so they may be out by a few tenths of an eV.", "Under this face, HgCdTe₂'s ordered cell has planes with unlike shares of Hg and Cd, where a random alloy's are alike. So its bare levels and the values belong to this ordering and ending, and needn't be the alloy's.", "HgCdTe₂ is a small ordered cell, which stands for a crystal whose mixed atoms are usually disordered. Its gap and band edges may differ from a random one's by a few tenths of an eV.", "Nothing tests how far the two crystals would react in time, or whether this interface could be grown. Other faces, endings or oxygen contents can give very different values."], "caution": "Some of these results are doubtful; see the notes after them.", "substrate": {"formula": "HgCdTe2", "space_group": "P-4m2", "lattice_lengths_A": [4.609, 4.609, 6.555], "face": "(100)", "cells_in_the_ending": 1, "outer_planes_before_relaxing": "HgTe, CdTe at 2.3 Å", "on_the_relaxed_bare_face": "each element's outermost atom lies at a depth of 0.0 Å for Te, 0.8 Å for Hg and 2.4 Å for Cd", "hse06_gap_eV": 0.43, "r2scan_rvv10_gap_without_spin_orbit_coupling_eV": 0.29, "spin_orbit_coupling_included": true, "bare_ionisation_energy_eV": 5.21, "bare_electron_affinity_eV": 4.77}, "film": {"formula": "ScSi", "space_group": "Cmcm", "lattice_lengths_A": [3.986, 9.885, 3.663], "face": "(010)", "cells_in_the_ending": 1, "outer_planes_before_relaxing": "Sc, Si at 0.6 Å, Si at 2.2 Å, Sc at 2.8 Å", "on_the_relaxed_bare_face": "each element's outermost atom lies at a depth of 0.0 Å for Sc and 0.4 Å for Si", "note": "The lattice lengths are the unstrained crystal's, and the bare levels the strained film's.", "bare_work_function_eV": 2.72}, "fit": "6 cells of ScSi(010) on 3 of HgCdTe₂(100), with [100] along [011], in 90.6 Å² and 132 atoms; the film is strained by +3.0% and +0.5% in the plane and −0.3% along its normal", "values": {"electron_barrier_eV": -0.07, "hole_barrier_eV": 0.5, "work_of_separation_J_per_m2": 1.2, "shortest_distance_across_A": 2.58, "interface_dipole_eV": -1.98}, "standard_errors": {"electron_barrier_eV": 0.2, "hole_barrier_eV": 0.2, "interface_dipole_eV": 0.2}, "definitions": {"electron_barrier_eV": "The substrate's conduction edge less the Fermi level.", "hole_barrier_eV": "The Fermi level less the substrate's valence edge.", "work_of_separation_J_per_m2": "The energy to part the interface into two relaxed slabs, with the film still strained.", "shortest_distance_across_A": "The shortest distance between an atom of the substrate and one of the film.", "interface_dipole_eV": "How far joining raises the film's levels against the substrate's, from where a common vacuum level puts them.", "standard_errors": "Rough allowances for tied endings, a field in a slab, charge in r²SCAN's bands or a semimetal's gap on the k-mesh. They aren't statistical, and leave out the method's own error."}, "search": ["the learned potential PET-MAD, with D3's dispersion, relaxed 32 placings of 2 pairs of endings, and has a work of separation of 1.40 J/m² for this one", "HgCdTe₂ ends, before relaxing and in one cell of its face, in HgTe, CdTe at 2.3 Å", "ScSi ends, before relaxing and in one cell of its face, in Sc, Si at 0.6 Å, Si at 2.2 Å, Sc at 2.8 Å", "HgCdTe₂'s indices are on its ordered cell's axes, and its (100) is the (110) face of its parent zincblende"], "other_endings": ["in the same DFT with HgCdTe₂ ending in CdTe, HgTe at 2.3 Å, which ranks 0.34 J/m² behind: electron barrier −0.02 eV, hole barrier 0.46 eV, dipole −1.92 eV and work of separation 0.87 J/m², with a bare ionisation energy of 5.10 eV for HgCdTe₂ and Sc–Te nearest across (its joined cell's furthest atom, of Cd, moved 1.12 Å; less sure, for charge in r²SCAN's own bands and a negative barrier)"], "bonding": "shortest distance across 2.58 Å (Si–Te, the film's atom first); contacts within 1.17 times their covalent radii and 0.7 Å of both atoms' shortest: Si–Te 1.1 per nm² at 2.58 Å, Sc–Hg 6.6 per nm² at 2.87–3.15 Å, Sc–Te 7.7 per nm² at 2.93–3.24 Å", "structure": {"cell_A": [[4.609, 6.555, 0.0], [-9.218, 6.555, 0.0], [0.0, 0.0, 50.4]], "symbols": "Cd Te Hg Te Cd Te Hg Te Cd Te Hg Te Cd Te Hg Te Cd Te Hg Te Cd Te Hg Te Cd Te Hg Te Cd Te Hg Te Cd Te Hg Te Cd Te Hg Te Cd Te Hg Te Cd Te Hg Te Cd Te Hg Te Cd Te Hg Te Cd Te Hg Te Sc Si Si Sc Sc Si Si Sc Sc Si Si Sc Sc Si Si Sc Sc Si Si Sc Sc Si Si Sc Sc Si Si Sc Sc Si Si Sc Sc Si Si Sc Sc Si Si Sc Sc Si Si Sc Sc Si Si Sc Sc Si Si Sc Sc Si Si Sc Sc Si Si Sc Sc Si Si Sc Sc Si Si Sc Sc Si Si Sc", "substrate_atoms": 60, "positions_from_the_learned_potential_A": [[-2.3, 9.4, 8.04], [-4.61, 8.07, 7.22], [-4.61, 6.68, 9.64], [-6.91, 4.98, 9.81], [-2.3, 9.83, 12.06], [-4.61, 8.2, 12.06], [-4.61, 6.56, 14.37], [-2.3, 11.46, 14.37], [-2.3, 9.83, 16.67], [-4.61, 8.2, 16.67], [-4.61, 6.56, 18.98], [-2.3, 11.46, 18.98], [-2.3, 9.83, 21.28], [-4.61, 8.2, 21.28], [-4.61, 6.56, 23.59], [-2.3, 11.46, 23.59], [-2.24, 9.99, 25.98], [-4.54, 8.35, 25.76], [-4.24, 7.55, 28.47], [-6.4, 4.95, 28.35], [-6.91, 9.4, 8.04], [0.0, 1.51, 7.22], [0.0, 0.12, 9.64], [2.31, 4.98, 9.81], [2.3, 3.28, 12.06], [-0.0, 1.65, 12.06], [0.0, 0.0, 14.37], [2.3, 4.91, 14.37], [2.3, 3.28, 16.67], [-0.0, 1.65, 16.67], [0.0, 0.0, 18.98], [2.3, 4.91, 18.98], [2.3, 3.28, 21.28], [-0.0, 1.65, 21.28], [0.0, 0.0, 23.59], [2.3, 4.91, 23.59], [2.27, 3.26, 25.85], [-0.01, 1.63, 25.84], [-0.12, 0.46, 28.46], [2.39, 4.19, 28.51], [-2.3, 2.85, 8.04], [0.0, 8.07, 7.22], [0.0, 6.68, 9.64], [-2.3, 4.98, 9.81], [-2.3, 3.28, 12.06], [0.0, 8.2, 12.06], [0.0, 6.56, 14.37], [-2.3, 4.91, 14.37], [-2.3, 3.28, 16.67], [0.0, 8.2, 16.67], [0.0, 6.56, 18.98], [-2.3, 4.91, 18.98], [-2.3, 3.28, 21.28], [0.0, 8.2, 21.28], [0.0, 6.56, 23.59], [-2.3, 4.91, 23.59], [-2.3, 3.25, 25.85], [0.0, 8.2, 25.93], [-1.09, 7.5, 28.48], [-2.22, 3.78, 28.85], [-4.13, 8.01, 43.18], [-4.51, 10.74, 42.74], [-2.97, 9.64, 41.17], [-7.97, 5.82, 40.58], [-2.97, 9.64, 38.41], [-5.66, 9.1, 37.85], [-4.12, 8.01, 36.26], [-4.51, 10.74, 35.69], [-4.13, 8.01, 33.51], [-4.51, 10.73, 32.95], [-3.0, 9.63, 31.4], [-7.97, 5.78, 30.67], [-6.43, 4.73, 43.18], [-6.81, 7.46, 42.74], [-5.28, 6.37, 41.17], [-5.66, 9.1, 40.58], [-5.28, 6.37, 38.41], [-7.96, 5.82, 37.85], [-6.43, 4.73, 36.26], [-6.81, 7.46, 35.69], [-6.44, 4.72, 33.49], [-6.81, 7.46, 32.94], [-5.28, 6.37, 31.41], [-5.67, 9.13, 30.67], [2.02, 3.64, 43.18], [1.64, 6.37, 42.74], [3.17, 5.27, 41.17], [-1.82, 1.45, 40.58], [3.17, 5.27, 38.41], [0.48, 4.73, 37.85], [2.02, 3.64, 36.26], [1.64, 6.37, 35.69], [2.03, 3.64, 33.5], [1.64, 6.37, 32.94], [3.17, 5.28, 31.46], [-1.77, 1.45, 30.71], [-0.29, 0.36, 43.18], [-0.67, 3.09, 42.74], [0.87, 2.0, 41.17], [0.48, 4.73, 40.58], [0.87, 2.0, 38.41], [-1.82, 1.45, 37.85], [-0.28, 0.36, 36.26], [-0.67, 3.09, 35.69], [-0.27, 0.35, 33.52], [-0.64, 3.07, 32.96], [0.88, 1.98, 31.4], [0.47, 4.67, 30.62], [-1.05, 5.82, 43.18], [-1.44, 8.56, 42.74], [0.1, 7.46, 41.17], [-4.89, 3.64, 40.58], [0.1, 7.46, 38.41], [-2.59, 6.91, 37.85], [-1.05, 5.82, 36.26], [-1.43, 8.55, 35.69], [-1.03, 5.84, 33.49], [-1.43, 8.55, 32.88], [0.14, 7.44, 31.32], [-4.89, 3.7, 30.59], [-3.36, 2.55, 43.18], [-3.74, 5.28, 42.74], [-2.21, 4.18, 41.17], [-2.59, 6.91, 40.58], [-2.2, 4.18, 38.41], [-4.89, 3.64, 37.85], [-3.35, 2.54, 36.26], [-3.74, 5.27, 35.69], [-3.36, 2.54, 33.49], [-3.79, 5.3, 32.99], [-2.23, 4.2, 31.59], [-2.63, 6.88, 30.76]], "relaxed_positions_A": [[-2.3, 9.4, 8.04], [-4.61, 8.07, 7.22], [-4.61, 6.68, 9.64], [-6.91, 4.98, 9.81], [-2.3, 9.83, 12.06], [-4.61, 8.2, 12.06], [-4.61, 6.56, 14.37], [-2.3, 11.46, 14.37], [-2.3, 9.83, 16.67], [-4.61, 8.2, 16.67], [-4.61, 6.56, 18.98], [-2.3, 11.46, 18.98], [-2.3, 9.83, 21.28], [-4.61, 8.2, 21.28], [-4.61, 6.56, 23.59], [-2.3, 11.46, 23.59], [-2.3, 10.02, 26.01], [-4.55, 8.32, 25.75], [-4.18, 7.49, 28.47], [-6.39, 5.03, 28.34], [-6.91, 9.4, 8.04], [0.0, 1.51, 7.22], [0.0, 0.12, 9.64], [2.31, 4.98, 9.81], [2.3, 3.28, 12.06], [0.0, 1.65, 12.06], [0.0, 0.0, 14.37], [2.3, 4.91, 14.37], [2.3, 3.28, 16.67], [0.0, 1.65, 16.67], [0.0, 0.0, 18.98], [2.3, 4.91, 18.98], [2.3, 3.28, 21.28], [0.0, 1.65, 21.28], [0.0, 0.0, 23.59], [2.3, 4.91, 23.59], [2.25, 3.23, 25.86], [-0.01, 1.53, 25.91], [-0.19, 0.3, 28.53], [2.43, 4.18, 28.49], [-2.3, 2.85, 8.04], [0.0, 8.07, 7.22], [0.0, 6.68, 9.64], [-2.3, 4.98, 9.81], [-2.3, 3.28, 12.06], [0.0, 8.2, 12.06], [0.0, 6.56, 14.37], [-2.3, 4.91, 14.37], [-2.3, 3.28, 16.67], [0.0, 8.2, 16.67], [0.0, 6.56, 18.98], [-2.3, 4.91, 18.98], [-2.3, 3.28, 21.28], [0.0, 8.2, 21.28], [0.0, 6.56, 23.59], [-2.3, 4.91, 23.59], [-2.36, 2.92, 25.52], [-0.1, 8.13, 25.97], [-1.13, 8.02, 28.69], [-2.13, 4.05, 29.07], [-4.09, 7.98, 43.25], [-4.47, 10.71, 42.81], [-2.94, 9.61, 41.24], [-7.93, 5.79, 40.65], [-2.94, 9.61, 38.48], [-5.62, 9.07, 37.92], [-4.09, 7.97, 36.33], [-4.47, 10.7, 35.76], [-4.11, 8.0, 33.57], [-4.48, 10.7, 33.01], [-2.99, 9.62, 31.43], [-7.95, 5.77, 30.77], [-6.4, 4.7, 43.25], [-6.78, 7.43, 42.81], [-5.24, 6.34, 41.24], [-5.63, 9.07, 40.65], [-5.24, 6.33, 38.48], [-7.93, 5.79, 37.92], [-6.39, 4.7, 36.33], [-6.78, 7.43, 35.76], [-6.43, 4.69, 33.56], [-6.79, 7.44, 33.02], [-5.28, 6.37, 31.45], [-5.66, 9.12, 30.73], [2.05, 3.61, 43.25], [1.67, 6.34, 42.81], [3.21, 5.24, 41.24], [-1.79, 1.42, 40.65], [3.21, 5.24, 38.48], [0.52, 4.7, 37.92], [2.06, 3.6, 36.33], [1.67, 6.33, 35.76], [2.07, 3.61, 33.57], [1.68, 6.34, 33.01], [3.22, 5.27, 31.5], [-1.72, 1.41, 30.81], [-0.25, 0.33, 43.25], [-0.63, 3.06, 42.81], [0.9, 1.96, 41.24], [0.52, 4.7, 40.65], [0.9, 1.96, 38.48], [-1.78, 1.42, 37.92], [-0.25, 0.33, 36.33], [-0.63, 3.06, 35.76], [-0.24, 0.32, 33.58], [-0.59, 3.04, 33.01], [0.93, 1.96, 31.45], [0.57, 4.65, 30.71], [-1.02, 5.79, 43.25], [-1.4, 8.52, 42.81], [0.13, 7.43, 41.24], [-4.86, 3.6, 40.65], [0.14, 7.43, 38.48], [-2.55, 6.88, 37.92], [-1.01, 5.79, 36.33], [-1.4, 8.52, 35.76], [-1.0, 5.82, 33.53], [-1.41, 8.53, 32.94], [0.2, 7.39, 31.36], [-4.92, 3.71, 30.7], [-3.32, 2.51, 43.25], [-3.71, 5.25, 42.81], [-2.17, 4.15, 41.24], [-2.55, 6.88, 40.65], [-2.17, 4.15, 38.48], [-4.86, 3.6, 37.92], [-3.32, 2.51, 36.33], [-3.7, 5.24, 35.76], [-3.36, 2.49, 33.53], [-3.78, 5.28, 33.03], [-2.19, 4.15, 31.65], [-2.63, 6.86, 30.84]], "largest_force_eV_per_A": 0.027}, "notes_on_the_results": {"warnings": ["The Fermi level has reached r²SCAN's own conduction band, whose carriers hold it back, so the barriers are less sure. The edges are read just behind the relaxed atoms.", "A negative barrier's size isn't reliable, since the edges were corrected after the charge had settled, and the k-mesh misses the band's extremum. It means that there is little or no barrier, and that the other is about the gap.", "The joined cell has rearranged, moving an atom of Hg in HgCdTe₂ by 1.9 Å, and another search could end elsewhere.", "The crystals have begun to react or mix, and the values include that. These atoms have lost at least half of their shortest bonds to their own crystal, and are bonded to the other: 1 Te of HgCdTe₂ (from Hg to Si)."]}, "run_times": ["structure search with the learned potential PET-MAD and D3 (132 atoms): 221 s on 16 vCPUs (AMD EPYC).", "r²SCAN+rVV10 potentials and edges of a bulk crystal in our DFT code (4 atoms): 4 s on 16 vCPUs (AMD EPYC).", "HSE06 band edges of a bulk crystal in our DFT code (4 atoms): 8 s on 16 vCPUs (AMD EPYC).", "r²SCAN+rVV10 relaxation of a slab in our DFT code, 5 runs (60 to 132 atoms): 38 to 508 s each on 16 vCPUs (AMD EPYC).", "r²SCAN+rVV10 single point of a slab in our DFT code, 5 runs (60 to 132 atoms): 54 to 556 s each on 16 vCPUs (AMD EPYC, Intel Xeon)."]}